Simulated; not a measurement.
{"series": "Single impacts of Xe at 25 eV on a free monolayer of h-BN, along the normal", "what_changes": "the aim", "about": "These values are gathered from the members' own records, and the series may have further members that aren't given here. A pair of members is compared in the methods that have both. The methods disagree on it if two put it in opposite orders, each by more than any stated margin, and it's otherwise too close to tell if one is within that margin. Signs are counted likewise. A percentage is null where the mean size is within the margin. Agreement between methods doesn't show that they're right.", "quantities": [{"quantity": "the projectile's greatest depth beneath the host's highest atom, in Å", "methods_and_checks": ["Each value is from one trajectory of a neutral atom into a slab at rest, by Born–Oppenheimer dynamics in VASP in the functional that is named. It hasn't been checked against measurements."], "members": [{"member": "a point 0.1 Å from the highest B atom", "note": "Its own record lists a doubt.", "r²SCAN": -0.39}, {"member": "point 1 of an evenly scattered sequence", "note": "Its own record lists a doubt.", "r²SCAN": -0.4}]}, {"quantity": "the greatest kinetic energy of any of the slab's atoms, in eV", "methods_and_checks": ["Each value is from one trajectory of a neutral atom into a slab at rest, by Born–Oppenheimer dynamics in VASP in the functional that is named. It hasn't been checked against measurements."], "members": [{"member": "a point 0.1 Å from the highest B atom", "note": "Its own record lists a doubt.", "r²SCAN": 2.08}, {"member": "point 1 of an evenly scattered sequence", "note": "Its own record lists a doubt.", "r²SCAN": 3.01}]}, {"quantity": "the potential energy at the step with the greatest force on the projectile, in eV", "methods_and_checks": ["Single points in VASP on structures from one r²SCAN trajectory for each member, counted from the slab at rest and the projectile far away. All the methods share those structures, and what an impact leaves is partly chance, so their agreement doesn't make a jump between members a trend. No such energy has been checked against a measurement."], "members": [{"member": "a point 0.1 Å from the highest B atom", "note": "Its own record lists a doubt.", "r²SCAN": 8.48, "r²SCAN+rVV10": 8.25, "PBEsol": 7.63, "RPBE": 8.74}, {"member": "point 1 of an evenly scattered sequence", "note": "Its own record lists a doubt.", "r²SCAN": 8.06, "r²SCAN+rVV10": 7.84, "PBEsol": 7.22, "RPBE": 8.27}], "agreement": {"margin": 0.2, "all methods": {"on_each_member's_sign": {"agree": 2, "disagree": 0}, "on_each_pair's_order": {"agree": 1, "disagree": 0}}, "r²SCAN+rVV10 against r²SCAN": {"on_each_member's_sign": {"agree": 2, "disagree": 0}, "on_each_pair's_order": {"agree": 1, "disagree": 0}, "mean_difference": -0.225, "mean_absolute_difference_as_percent_of_the_mean_size": 2.7, "mean_absolute_difference_in_changes_between_members_as_percent_of_their_mean_size": 2.4}, "PBEsol against r²SCAN": {"on_each_member's_sign": {"agree": 2, "disagree": 0}, "on_each_pair's_order": {"agree": 1, "disagree": 0}, "mean_difference": -0.845, "mean_absolute_difference_as_percent_of_the_mean_size": 10.2, "mean_absolute_difference_in_changes_between_members_as_percent_of_their_mean_size": 2.4}, "RPBE against r²SCAN": {"on_each_member's_sign": {"agree": 2, "disagree": 0}, "on_each_pair's_order": {"agree": 1, "disagree": 0}, "mean_difference": 0.235, "mean_absolute_difference_as_percent_of_the_mean_size": 2.8, "mean_absolute_difference_in_changes_between_members_as_percent_of_their_mean_size": 11.9}}}]}